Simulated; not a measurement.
{"formula": "Pt3Au5", "space_group": "Cmmm", "property": "plasma frequency and Fermi velocity", "method": {"name": "r²SCAN", "program": "The DFT code and BoltzTraP2 26.3.1", "known_error": "In our tests on 28 metals, its plasma frequencies missed the measured ones by 13% in the median and were mostly too high, most of all in the magnets Fe and FeSn, at 1.7 and 2.6 times the measured."}, "notes": ["BoltzTraP2 interpolated the bands from 1727 irreducible k-points. The sums over the Fermi surface are at 300 K, without spin–orbit coupling. The plasma frequency is Drude's, unscreened. All electrons are taken to have one mean free path λ, which isn't calculated. Correlations that make electrons heavier are left out."], "values": {"plasma_frequency_eV": 6.38, "rms_fermi_velocity_1e5_m_per_s": 7.54, "resistivity_times_mean_free_path_1e-16_ohm_m2": 9.78, "lowest_plasma_frequency_eV": 6.09, "highest_plasma_frequency_eV": 6.79, "resistivity_times_mean_free_path_along_best_axis_1e-16_ohm_m2": 8.78, "resistivity_times_mean_free_path_along_worst_axis_1e-16_ohm_m2": 11.3}, "structure": {"cell": {"a": 8.179, "b": 8.069, "c": 4.023}, "sites": [["Pt", "2a", 0, 0, 0], ["Pt", "4j", 0, 0.2449, 0.5], ["Au", "2b", 0.5, 0, 0], ["Au", "4e", 0.25, 0.25, 0], ["Au", "4h", 0.2498, 0, 0.5]], "relaxed_in": "r²SCAN", "starting_structure": "a guess, made by putting other elements into a known structure and scaling its cell"}, "ground_state": {"method": "r²SCAN", "program": "dft", "energy_above_hull_meV_per_atom": 53, "magnetic_order": "none"}, "notes_on_the_results": {"notes": ["The plasma frequency is 6.79 eV along c, 6.24 along b and 6.09 along a, with a root mean square of 6.38. On their own k-mesh, these sums have 0.45 states per eV and atom at the Fermi level.", "The resistivity times λ is 8.78 × 10⁻¹⁶ Ω m² along c, 9.59 along b and 11.3 along a, with a harmonic mean of 9.78."]}, "run_times": {"this_property": ["r²SCAN single point with band energies (8 atoms, 320 k-points, bands at 97 k-points): 21 s on 4 vCPUs (AMD EPYC).", "r²SCAN single point with band energies, 7 runs (8 atoms, 320 k-points): from 10 s (bands at 258 k-points) to 17 s (bands at 863 k-points) on 16 vCPUs (AMD EPYC), summing to 1.7 min.", "BoltzTraP2, band interpolation and Boltzmann transport, 4 runs (8 atoms, 9 bands): from 14 s (97 irreducible k-points) to 28 s (1,727 irreducible k-points) on 4 vCPUs (AMD EPYC), summing to 77 s.", "Together these used 34 vCPU-minutes."]}}